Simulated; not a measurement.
{"formula": "Sr6N2Te3", "space_group": "R-3c", "property": "infrared spectrum", "method": {"name": "r²SCAN+rVV10, from the harmonic vibrations at Γ and the Born charges, with the response to a field in r²SCAN", "program": "dft", "known_error": "In our tests of r²SCAN on 200 measured infrared and Raman lines of 41 crystals, half of the frequencies were within 1.6% and nine in ten within 7%, soft ones worst, but no intensity was compared with a measurement."}, "notes": ["By symmetry, the optical modes are 4A1g + 10Eg, seen in Raman spectra alone; 6A2u + 11Eu, seen in infrared spectra alone; and 5A1u + 6A2g, seen in neither.", "Only a few kinds of bond are examined in naming a mode's motion, so it may also stretch others.", "The lines are at their harmonic, transverse frequencies. Stability away from Γ wasn't calculated. Intensities are areas, averaged over directions and for a mole of the formula as it's written. A relative one has the largest as 100, and is null where symmetry forbids the line. Brackets give the direction of the field that is absorbed. Only the main shares of the kinetic energy are given.", "The values leave out spin–orbit coupling.", "The remaining notes are on the crystal's structure and ground state.", "The gap in r²SCAN+rVV10 is typically 20 to 30% too narrow, by our tests."], "caution": "Some of these results are doubtful; see the notes after them.", "structure": {"cell": {"a": 12.637, "c": 13.842}, "sites": [["Sr", "36f", 0.0253, 0.1638, 0.3807], ["N", "6a", 0, 0, 0.25], ["N", "6b", 0, 0, 0], ["Te", "18e", 0.3799, 0, 0.25]], "relaxed_in": "r²SCAN+rVV10", "starting_structure": "a guess, made by putting other elements into another crystal's structure, and relaxing or resizing it with learned potentials"}, "values": {"infrared_active_lines": 17, "strongest_line_cm-1": 369, "its_intensity_km_per_mol": 2710, "total_intensity_km_per_mol": 6713, "highest_polar_longitudinal_frequency_cm-1": 463, "lines": [{"frequency_cm-1": 59, "symmetry": "Eg", "relative_intensity": null, "raman_active": true, "kinetic_energy": "Sr 57%, Te 41%"}, {"frequency_cm-1": 66, "symmetry": "A1g", "relative_intensity": null, "raman_active": true, "kinetic_energy": "Sr 67%, Te 33%"}, {"frequency_cm-1": 69, "symmetry": "A2g", "relative_intensity": null, "raman_active": false, "kinetic_energy": "Te 83%, Sr 17%"}, {"frequency_cm-1": 70, "symmetry": "A2u (∥ c)", "relative_intensity": 0, "raman_active": false, "kinetic_energy": "Sr 70%, Te 30%"}, {"frequency_cm-1": 71, "symmetry": "Eg", "relative_intensity": null, "raman_active": true, "kinetic_energy": "Sr 92%"}, {"frequency_cm-1": 72, "symmetry": "A1u", "relative_intensity": null, "raman_active": false, "kinetic_energy": "Sr 76%, Te 24%"}, {"frequency_cm-1": 75, "symmetry": "Eu (⊥ c)", "relative_intensity": 0, "raman_active": false, "kinetic_energy": "Te 83%, Sr 17%"}, {"frequency_cm-1": 77, "symmetry": "A2g", "relative_intensity": null, "raman_active": false, "kinetic_energy": "Sr 80%, Te 20%"}, {"frequency_cm-1": 79, "symmetry": "Eu (⊥ c)", "relative_intensity": 0, "raman_active": false, "kinetic_energy": "Sr 66%, Te 31%"}, {"frequency_cm-1": 84, "symmetry": "Eg", "relative_intensity": null, "raman_active": true, "kinetic_energy": "Te 79%, Sr 20%"}, {"frequency_cm-1": 89, "symmetry": "A1g", "relative_intensity": null, "raman_active": true, "kinetic_energy": "Te 66%, Sr 34%"}, {"frequency_cm-1": 92, "symmetry": "Eu (⊥ c)", "relative_intensity": 0, "raman_active": false, "kinetic_energy": "Sr 78%, Te 22%"}, {"frequency_cm-1": 93, "symmetry": "A2u (∥ c)", "relative_intensity": 7, "raman_active": false, "kinetic_energy": "Sr 52%, Te 48%"}, {"frequency_cm-1": 97, "symmetry": "Eg", "relative_intensity": null, "raman_active": true, "kinetic_energy": "Te 84%, Sr 16%"}, {"frequency_cm-1": 98, "symmetry": "Eg", "relative_intensity": null, "raman_active": true, "kinetic_energy": "Te 67%, Sr 33%"}, {"frequency_cm-1": 100, "symmetry": "A1u", "relative_intensity": null, "raman_active": false, "kinetic_energy": "Te 66%, Sr 33%"}, {"frequency_cm-1": 100, "symmetry": "Eu (⊥ c)", "relative_intensity": 5, "raman_active": false, "kinetic_energy": "Sr 53%, Te 47%"}, {"frequency_cm-1": 101, "symmetry": "A2g", "relative_intensity": null, "raman_active": false, "kinetic_energy": "Te 76%, Sr 23%"}, {"frequency_cm-1": 102, "symmetry": "A2u (∥ c)", "relative_intensity": 0, "raman_active": false, "kinetic_energy": "Te 82%, Sr 18%"}, {"frequency_cm-1": 109, "symmetry": "Eu (⊥ c)", "relative_intensity": 21, "raman_active": false, "kinetic_energy": "Te 65%, Sr 34%"}, {"frequency_cm-1": 117, "symmetry": "Eg", "relative_intensity": null, "raman_active": true, "kinetic_energy": "Sr 95%"}, {"frequency_cm-1": 121, "symmetry": "Eu (⊥ c)", "relative_intensity": 0, "raman_active": false, "kinetic_energy": "Sr 97%"}, {"frequency_cm-1": 124, "symmetry": "A2g", "relative_intensity": null, "raman_active": false, "kinetic_energy": "Sr 80%, Te 20%"}, {"frequency_cm-1": 129, "symmetry": "A1u", "relative_intensity": null, "raman_active": false, "kinetic_energy": "Sr 90%"}, {"frequency_cm-1": 135, "symmetry": "Eg", "relative_intensity": null, "raman_active": true, "kinetic_energy": "Sr 92%"}, {"frequency_cm-1": 136, "symmetry": "Eu (⊥ c)", "relative_intensity": 0, "raman_active": false, "kinetic_energy": "Sr 95%"}, {"frequency_cm-1": 141, "symmetry": "Eg", "relative_intensity": null, "raman_active": true, "kinetic_energy": "Sr 98%"}, {"frequency_cm-1": 144, "symmetry": "Eg", "relative_intensity": null, "raman_active": true, "kinetic_energy": "Sr 93%"}, {"frequency_cm-1": 159, "symmetry": "A2u (∥ c)", "relative_intensity": 0, "raman_active": false, "kinetic_energy": "Sr 99%"}, {"frequency_cm-1": 162, "symmetry": "Eu (⊥ c)", "relative_intensity": 0, "raman_active": false, "kinetic_energy": "Sr 97%"}, {"frequency_cm-1": 167, "symmetry": "A1g", "relative_intensity": null, "raman_active": true, "kinetic_energy": "Sr 100%"}, {"frequency_cm-1": 184, "symmetry": "A1u", "relative_intensity": null, "raman_active": false, "kinetic_energy": "Sr 99%"}, {"frequency_cm-1": 186, "symmetry": "A2g", "relative_intensity": null, "raman_active": false, "kinetic_energy": "Sr 97%"}, {"frequency_cm-1": 204, "symmetry": "A1g", "relative_intensity": null, "raman_active": true, "kinetic_energy": "Sr 100%"}, {"frequency_cm-1": 271, "symmetry": "Eu (⊥ c)", "relative_intensity": 5, "raman_active": false, "kinetic_energy": "N 99%", "motion": "stretches Sr–N"}, {"frequency_cm-1": 272, "symmetry": "A2u (∥ c)", "relative_intensity": 89, "raman_active": false, "kinetic_energy": "N 95%", "motion": "stretches Sr–N"}, {"frequency_cm-1": 300, "symmetry": "Eg", "relative_intensity": null, "raman_active": true, "kinetic_energy": "N 95%", "motion": "stretches Sr–N"}, {"frequency_cm-1": 362, "symmetry": "Eu (⊥ c)", "relative_intensity": 14, "raman_active": false, "kinetic_energy": "N 96%", "motion": "stretches Sr–N"}, {"frequency_cm-1": 369, "symmetry": "Eu (⊥ c)", "relative_intensity": 100, "raman_active": false, "kinetic_energy": "N 97%", "motion": "stretches Sr–N"}, {"frequency_cm-1": 371, "symmetry": "A2g", "relative_intensity": null, "raman_active": false, "kinetic_energy": "N 97%", "motion": "stretches Sr–N"}, {"frequency_cm-1": 434, "symmetry": "A1u", "relative_intensity": null, "raman_active": false, "kinetic_energy": "N 98%", "motion": "stretches Sr–N"}, {"frequency_cm-1": 460, "symmetry": "A2u (∥ c)", "relative_intensity": 2, "raman_active": false, "kinetic_energy": "N 100%", "motion": "stretches Sr–N"}]}, "ground_state": {"method": "r²SCAN+rVV10", "program": "dft", "energy_above_hull_meV_per_atom": 0, "magnetic_order": "none"}, "notes_on_the_results": {"notes": ["The second strongest line, at 272 cm⁻¹, is 89% as strong as the strongest, so a small error could make them change places.", "The Born charges, as means over directions and each element's atoms, are 2.34 for Sr, −3.50 for N and −2.35 for Te. A line's dipole needn't follow from the mean Born charges, since their principal values run from −4.11 to −2.87 for N."]}, "run_times": {"this_property": ["r²SCAN+rVV10 finite-difference Γ-point phonons with their ground state (22 atoms, 32 k-points): 1.8 min on 16 vCPUs (AMD EPYC).", "r²SCAN DFPT permittivity and Born charges with their ground state (22 atoms, 32 k-points, further k-points of its own for the field's response): 31 s on 16 vCPUs (AMD EPYC).", "Together these used 37 vCPU-minutes."]}}